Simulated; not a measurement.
{"material": "I-42d AgGaSe₂(101) on Fm-3m Cs₂GeF₆(110)", "family": "junctions of semiconductors and insulators", "design": {"substrate": "Cs2GeF6", "film": "AgGaSe2", "fit": 1}, "method": "One abrupt interface between two stoichiometric slabs in vacuum, at 0 K, with the film strained to the substrate. Indices are on the axes of each space group's standard setting. Each crystal was relaxed beforehand in r²SCAN+rVV10 in VASP. The learned potential PET-MAD ranked its faces and endings, and with D3 chose the arrangement, and but for magnetic metals and some other magnets set the film's thinning and inner displacements and each slab's far face, which DFT holds as they are. r²SCAN+rVV10 in our DFT code (PAW, 480 eV, dipole correction) relaxed up to 6 Å on each side of the interface, and the same atoms of each slab alone, for up to three pairs of endings. The values are those of the pair with the highest work of separation less the cost of its two cuts, which is the potential's less what the bare slabs gain in DFT. Band edges are those of the unstrained bulk crystals in HSE06, plus any spin–orbit shift from r²SCAN in VASP, lined up by the atoms' potentials in each slab's middle, and followed to the interface along any field there.", "check_against_measurements": {"summary": "The valence offsets were compared with published measurements on 103 pairs, whatever face was measured, and the conduction offsets on 40, many of them derived from measured gaps. They were 0.91 and 0.93 eV off (root mean square). Half of the valence offsets were within 0.38 eV, but 19 missed by over 1 eV, and the worst by 3.9 eV. Sorted afterwards, those with a face that is said to be made neutral by a partly filled plane, or with a warning of a field, did no better than predicting no change, and those with a gap of over 6 eV were about 1.2 eV off. The work and the dipole are unchecked. About a fifth of the library was added after this comparison: most of its magnets, ordered alloys and semimetals, every crystal of over 24 atoms, and those with Pr, Nd or a noble gas.", "properties": {"valence offset": {"bar": "missed, with a mean error in a change of 0.92 eV, against a bar of 0.35 and 1.76 for predicting no change", "least_change_taken_as_resolved": "0.95 eV"}, "conduction offset": {"bar": "missed, with a mean error in a change of 0.70 eV, against a bar of 0.35 and 1.42 for predicting no change", "least_change_taken_as_resolved": "0.95 eV"}}}, "known_limit": "Our DFT code often warns that a k-mesh, which is shifted off Γ, lacks the crystal's symmetry. For 107 bulk crystals with that warning, the HSE06 gaps were within 0.1 eV of VASP's. Its effect on the slabs is untested.", "warnings": ["Nothing tests how far the two crystals would react in time, or whether this interface could be grown. Other faces, endings or oxygen contents can give very different values."], "substrate": {"formula": "Cs2GeF6", "space_group": "Fm-3m", "lattice_lengths_A": [8.836, 8.836, 8.836], "face": "(110)", "cells_in_the_ending": 1, "outer_planes_before_relaxing": "F₂, Cs₂GeF₂ at 1.3 Å, F₂ at 2.6 Å", "on_the_relaxed_bare_face": "each element's outermost atom lies at a depth of 0.0 Å for F, 1.2 Å for Ge and 1.2 Å for Cs", "hse06_gap_eV": 8.79, "r2scan_rvv10_gap_without_spin_orbit_coupling_eV": 7.32, "spin_orbit_coupling_included": true, "bare_ionisation_energy_eV": 10.16, "bare_electron_affinity_eV": 1.37}, "film": {"formula": "AgGaSe2", "space_group": "I-42d", "lattice_lengths_A": [5.982, 5.982, 10.955], "face": "(101)", "cells_in_the_ending": 1, "outer_planes_before_relaxing": "Se, Ga at 0.5 Å, Se at 1.2 Å, Ga at 1.8 Å", "on_the_relaxed_bare_face": "each element's outermost atom lies at a depth of 0.0 Å for Se, 1.1 Å for Ga and 3.0 Å for Ag", "note": "The lattice lengths are the unstrained crystal's, and the bare levels the strained film's.", "hse06_gap_eV": 1.39, "r2scan_rvv10_gap_without_spin_orbit_coupling_eV": 0.83, "spin_orbit_coupling_included": true, "bare_ionisation_energy_eV": 5.97, "bare_electron_affinity_eV": 4.58}, "fit": "3 cells of AgGaSe₂(101) on 2 of Cs₂GeF₆(110), with [13-1] along [1-1-2], in 110.4 Å² and 228 atoms; the film is strained by +0.1% and −1.5% in the plane and +0.9% along its normal", "values": {"valence_offset_eV": 5.09, "conduction_offset_eV": -2.32, "work_of_separation_J_per_m2": 0.2, "shortest_distance_across_A": 2.01, "interface_dipole_eV": 0.9, "alignment": "straddling (type I), with the lower conduction edge in AgGaSe₂ and the higher valence edge in AgGaSe₂"}, "standard_errors": {"work_of_separation_J_per_m2": 0.01, "valence_offset_eV": 0.13, "conduction_offset_eV": 0.13, "interface_dipole_eV": 0.24, "shortest_distance_across_A": 0.26}, "definitions": {"valence_offset_eV": "The film's valence edge less the substrate's.", "conduction_offset_eV": "The film's conduction edge less the substrate's.", "work_of_separation_J_per_m2": "The energy to part the interface into two relaxed slabs, with the film still strained.", "shortest_distance_across_A": "The shortest distance between an atom of the substrate and one of the film.", "interface_dipole_eV": "How far joining raises the film's levels against the substrate's, from where a common vacuum level puts them.", "standard_errors": "Rough allowances for tied endings, a field in a slab, charge in r²SCAN's bands or a semimetal's gap on the k-mesh. They aren't statistical, and leave out the method's own error."}, "search": ["the learned potential PET-MAD, with D3's dispersion, relaxed 32 placings of 2 pairs of endings, and has a work of separation of 0.22 J/m² for this one", "Cs₂GeF₆ ends, before relaxing and in one cell of its face, in F₂, Cs₂GeF₂ at 1.3 Å, F₂ at 2.6 Å", "AgGaSe₂ ends, before relaxing and in one cell of its face, in Se, Ga at 0.5 Å, Se at 1.2 Å, Ga at 1.8 Å"], "other_endings": ["in the same DFT with AgGaSe₂ ending in Ag, Se at 0.7 Å, Ag at 1.3 Å, Se at 2.1 Å, which ranks 0.02 J/m² behind: valence offset +4.82 eV, conduction offset −2.58 eV, dipole +0.41 eV and work of separation 0.18 J/m², with a bare ionisation energy of 5.75 eV for AgGaSe₂ and Ag–F nearest across (its joined cell's furthest atom, of Ag, moved 1.15 Å)", "another pair of endings ties with the first, in this ranking or in the potential's alone, so its values could have come first"], "bonding": "shortest distance across 2.01 Å (Ga–F, the film's atom first); contacts within 1.17 times their covalent radii and 0.7 Å of both atoms' shortest: Ga–F 0.9 per nm² at 2.01 Å, Se–Cs 3.6 per nm² at 3.47–3.83 Å", "structure": {"cell_A": [[6.248, 8.836, 0.0], [-6.248, 8.836, 0.0], [0.0, 0.0, 60.48]], "symbols": "F F Cs Cs Ge F F F F F F Cs Cs Ge F F F F F F Cs Cs Ge F F F F F F Cs Cs Ge F F F F F F Cs Cs Ge F F F F F F Cs Cs Ge F F F F F F Cs Cs Ge F F F F F F Cs Cs Ge F F F F F F Cs Cs Ge F F F F F F Cs Cs Ge F F F F F F Cs Cs Ge F F F F F F Cs Cs Ge F F F F Ag Se Ag Se Ga Se Ga Se Ag Se Ag Se Ga Se Ga Se Ag Se Ag Se Ga Se Ga Se Ag Se Ag Se Ga Se Ga Se Ag Se Ag Se Ga Se Ga Se Ag Se Ag Se Ga Se Ga Se Ag Se Ag Se Ga Se Ga Se Ag Se Ag Se Ga Se Ga Se Ag Se Ag Se Ga Se Ga Se Ag Se Ag Se Ga Se Ga Se Ag Se Ag Se Ga Se Ga Se Ag Se Ag Se Ga Se Ga Se Ag Se Ag Se Ga Se Ga Se Ag Se Ag Se Ga Se Ga Se Ag Se Ag Se Ga Se Ga Se", "substrate_atoms": 108, "positions_from_the_learned_potential_A": [[1.8, 4.42, 7.61], [-1.8, 13.26, 7.61], [0.0, 6.55, 8.84], [0.0, 2.29, 8.83], [3.12, 4.42, 8.81], [-3.12, 11.45, 8.86], [3.12, 6.23, 8.87], [-1.85, 13.26, 10.13], [1.85, 4.42, 10.13], [-1.27, 8.84, 10.67], [-4.98, 8.84, 10.67], [-3.12, 11.06, 11.96], [3.13, 6.62, 11.96], [0.0, 0.0, 11.96], [-0.0, 7.03, 11.95], [-0.0, 1.81, 11.95], [-4.97, 8.84, 13.24], [-1.28, 8.84, 13.24], [1.84, 4.42, 13.8], [-1.84, 13.25, 13.8], [-0.0, 6.63, 15.08], [0.0, 2.21, 15.08], [3.12, 4.42, 15.08], [-3.12, 11.44, 15.08], [3.12, 6.23, 15.08], [-1.84, 13.25, 16.36], [1.84, 4.42, 16.36], [-1.28, 8.84, 16.92], [-4.97, 8.84, 16.92], [-3.12, 11.05, 18.2], [3.12, 6.63, 18.2], [0.0, 0.0, 18.2], [0.0, 7.02, 18.2], [-0.0, 1.81, 18.2], [-4.97, 8.84, 19.48], [-1.28, 8.84, 19.48], [1.84, 4.42, 20.05], [-1.84, 13.25, 20.05], [0.01, 6.64, 21.36], [0.02, 2.2, 21.28], [-3.12, 13.25, 21.33], [-3.11, 11.44, 21.34], [3.12, 6.22, 21.36], [-1.84, 13.23, 22.62], [1.86, 4.41, 22.62], [-1.06, 8.96, 23.25], [-4.97, 8.83, 23.15], [-3.16, 11.0, 24.54], [3.24, 6.55, 24.62], [-0.03, 0.05, 24.43], [-0.16, 6.92, 24.5], [-0.03, 1.86, 24.32], [-5.01, 8.94, 25.68], [-1.65, 8.61, 25.7], [1.8, 13.26, 7.61], [-1.8, 4.42, 7.61], [0.0, 15.38, 8.84], [0.0, 11.13, 8.83], [-3.13, 4.42, 8.81], [3.12, 11.45, 8.86], [-3.13, 6.23, 8.87], [-1.85, 4.42, 10.13], [1.85, 13.25, 10.13], [4.98, 8.84, 10.67], [1.27, 8.84, 10.67], [3.12, 11.06, 11.96], [-3.12, 6.62, 11.96], [0.0, 8.84, 11.96], [-0.0, 15.87, 11.95], [-0.0, 10.64, 11.95], [1.28, 8.84, 13.24], [4.97, 8.84, 13.24], [1.84, 13.25, 13.8], [-1.84, 4.42, 13.8], [-0.0, 15.46, 15.08], [0.0, 11.05, 15.08], [-3.12, 4.42, 15.08], [3.12, 11.44, 15.08], [-3.12, 6.23, 15.08], [-1.84, 4.42, 16.36], [1.84, 13.25, 16.36], [4.97, 8.84, 16.92], [1.28, 8.84, 16.92], [3.12, 11.05, 18.2], [-3.12, 6.63, 18.2], [0.0, 8.84, 18.2], [-0.0, 15.86, 18.2], [-0.0, 10.65, 18.2], [1.28, 8.84, 19.48], [4.97, 8.84, 19.48], [1.84, 13.25, 20.05], [-1.84, 4.42, 20.05], [-0.02, 15.49, 21.3], [0.0, 11.04, 21.32], [3.12, 13.26, 21.31], [3.12, 11.45, 21.32], [-3.13, 6.22, 21.33], [-1.86, 4.43, 22.6], [1.84, 13.24, 22.6], [4.97, 8.83, 23.1], [1.44, 8.75, 23.91], [3.21, 11.09, 24.39], [-3.28, 6.6, 24.39], [-0.13, 8.68, 24.77], [-0.02, 15.9, 24.45], [0.02, 10.42, 25.11], [0.78, 8.28, 26.44], [4.88, 8.91, 25.61], [-2.87, 6.15, 52.32], [-1.41, 13.94, 52.87], [-0.11, 12.14, 51.57], [2.31, 13.18, 51.02], [-1.96, 2.93, 50.69], [-0.09, 16.07, 49.9], [1.86, 14.78, 49.25], [3.68, 10.38, 48.78], [-0.57, 11.83, 47.93], [1.36, 13.49, 47.28], [3.29, 11.83, 46.62], [-0.97, 16.26, 45.79], [0.87, 14.78, 45.3], [2.78, 10.2, 44.63], [-1.55, 11.84, 43.96], [0.29, 13.32, 43.48], [2.3, 11.83, 42.63], [-2.02, 4.66, 41.98], [-0.09, 14.77, 41.33], [1.9, 10.37, 40.49], [-2.51, 5.95, 40.0], [-0.59, 13.14, 39.33], [1.32, 11.84, 38.66], [-3.08, 4.48, 38.18], [-1.08, 14.78, 37.33], [0.85, 16.44, 36.68], [-3.47, 5.94, 36.03], [-1.48, 13.32, 35.19], [0.36, 11.84, 34.7], [2.28, 13.14, 34.03], [-2.06, 3.0, 33.36], [-0.21, 16.26, 32.88], [1.82, 14.82, 32.0], [3.74, 10.54, 31.41], [-0.94, 11.56, 30.67], [1.21, 13.08, 30.12], [3.21, 11.85, 29.44], [5.04, 7.26, 28.47], [0.85, 15.06, 28.9], [2.8, 10.27, 27.75], [3.38, 9.1, 52.32], [-1.41, 8.05, 52.87], [-0.11, 6.25, 51.57], [2.31, 7.29, 51.02], [-1.96, 14.72, 50.69], [-0.09, 10.18, 49.9], [1.86, 8.89, 49.25], [-2.56, 13.32, 48.78], [-0.57, 5.94, 47.93], [1.36, 7.6, 47.28], [3.29, 5.94, 46.62], [-0.97, 10.37, 45.79], [0.87, 8.89, 45.3], [2.78, 4.31, 44.63], [-1.55, 5.95, 43.96], [0.29, 7.42, 43.48], [2.3, 5.94, 42.63], [4.23, 7.6, 41.98], [-0.09, 8.88, 41.33], [1.9, 4.48, 40.49], [3.74, 8.89, 40.0], [-0.59, 7.25, 39.33], [1.32, 5.95, 38.66], [3.16, 7.42, 38.18], [-1.08, 8.89, 37.33], [0.85, 10.55, 36.68], [2.78, 8.88, 36.03], [-1.48, 7.43, 35.19], [0.36, 5.95, 34.7], [2.28, 7.25, 34.03], [4.19, 5.95, 33.36], [-0.21, 10.37, 32.88], [1.78, 8.86, 31.98], [-2.56, 13.53, 31.37], [-0.7, 5.78, 30.63], [1.27, 7.39, 29.87], [3.19, 5.99, 29.37], [-1.24, 10.28, 28.44], [0.83, 9.1, 28.22], [2.63, 4.36, 27.69], [-2.87, 12.04, 52.32], [-1.41, 2.16, 52.87], [-0.11, 0.36, 51.57], [-3.94, 10.23, 51.02], [-1.96, 8.82, 50.69], [-0.09, 4.28, 49.9], [1.86, 3.0, 49.25], [-2.56, 7.43, 48.78], [5.68, 8.89, 47.93], [-4.89, 10.55, 47.28], [-2.96, 8.88, 46.62], [-0.97, 4.48, 45.79], [0.87, 3.0, 45.3], [-3.46, 7.25, 44.63], [4.7, 8.89, 43.96], [0.29, 1.53, 43.48], [-3.95, 8.89, 42.63], [-2.02, 10.55, 41.98], [-0.09, 2.99, 41.33], [-4.35, 7.43, 40.49], [-2.51, 11.84, 40.0], [-0.59, 1.36, 39.33], [-4.93, 8.89, 38.66], [-3.08, 10.37, 38.18], [-1.08, 3.0, 37.33], [0.85, 4.66, 36.68], [-3.47, 11.83, 36.03], [4.77, 10.37, 35.19], [-5.89, 8.89, 34.7], [-3.97, 10.2, 34.03], [-2.06, 8.89, 33.36], [-0.21, 4.48, 32.88], [1.78, 2.98, 31.98], [-2.49, 7.63, 31.39], [5.45, 8.68, 30.63], [-4.96, 10.19, 29.96], [-2.95, 8.88, 29.34], [-1.26, 4.36, 28.48], [0.82, 3.32, 28.73], [-3.5, 7.08, 27.9]], "relaxed_positions_A": [[1.8, 4.42, 7.61], [-1.8, 13.26, 7.61], [0.0, 6.55, 8.84], [0.0, 2.29, 8.83], [3.12, 4.42, 8.81], [-3.12, 11.45, 8.86], [3.12, 6.23, 8.87], [-1.85, 13.26, 10.13], [1.85, 4.42, 10.13], [-1.27, 8.84, 10.67], [-4.98, 8.84, 10.67], [-3.12, 11.06, 11.96], [3.13, 6.62, 11.96], [0.0, 0.0, 11.96], [-0.0, 7.03, 11.95], [-0.0, 1.81, 11.95], [-4.97, 8.84, 13.24], [-1.28, 8.84, 13.24], [1.84, 4.42, 13.8], [-1.84, 13.25, 13.8], [0.0, 6.63, 15.08], [0.0, 2.21, 15.08], [3.12, 4.42, 15.08], [-3.12, 11.44, 15.08], [3.12, 6.23, 15.08], [-1.84, 13.25, 16.36], [1.84, 4.42, 16.36], [-1.28, 8.84, 16.92], [-4.97, 8.84, 16.92], [-3.12, 11.05, 18.2], [3.12, 6.63, 18.2], [0.0, 0.0, 18.2], [0.0, 7.02, 18.2], [0.0, 1.81, 18.2], [-4.97, 8.84, 19.48], [-1.28, 8.84, 19.48], [1.84, 4.42, 20.05], [-1.84, 13.25, 20.05], [0.02, 6.64, 21.4], [0.02, 2.21, 21.29], [-3.12, 13.25, 21.33], [-3.11, 11.45, 21.33], [3.12, 6.22, 21.35], [-1.84, 13.24, 22.61], [1.86, 4.41, 22.62], [-1.08, 8.92, 23.24], [-4.98, 8.86, 23.1], [-3.15, 11.0, 24.57], [3.23, 6.55, 24.67], [-0.04, 0.06, 24.39], [-0.16, 6.9, 24.51], [-0.04, 1.87, 24.29], [-5.02, 8.95, 25.63], [-1.64, 8.62, 25.69], [1.8, 13.26, 7.61], [-1.8, 4.42, 7.61], [0.0, 15.38, 8.84], [0.0, 11.13, 8.83], [-3.13, 4.42, 8.81], [3.12, 11.45, 8.86], [-3.13, 6.23, 8.87], [-1.85, 4.42, 10.13], [1.85, 13.25, 10.13], [4.98, 8.84, 10.67], [1.27, 8.84, 10.67], [3.12, 11.06, 11.96], [-3.12, 6.62, 11.96], [0.0, 8.84, 11.96], [-0.0, 15.87, 11.95], [-0.0, 10.64, 11.95], [1.28, 8.84, 13.24], [4.97, 8.84, 13.24], [1.84, 13.25, 13.8], [-1.84, 4.42, 13.8], [0.0, 15.46, 15.08], [0.0, 11.05, 15.08], [-3.12, 4.42, 15.08], [3.12, 11.44, 15.08], [-3.12, 6.23, 15.08], [-1.84, 4.42, 16.36], [1.84, 13.25, 16.36], [4.97, 8.84, 16.92], [1.28, 8.84, 16.92], [3.12, 11.05, 18.2], [-3.12, 6.63, 18.2], [0.0, 8.84, 18.2], [0.0, 15.86, 18.2], [0.0, 10.65, 18.2], [1.28, 8.84, 19.48], [4.97, 8.84, 19.48], [1.84, 13.25, 20.05], [-1.84, 4.42, 20.05], [-0.03, 15.49, 21.32], [-0.0, 11.03, 21.36], [3.12, 13.26, 21.31], [3.12, 11.45, 21.31], [-3.13, 6.23, 21.31], [-1.86, 4.43, 22.6], [1.83, 13.24, 22.59], [4.96, 8.86, 23.05], [1.43, 8.71, 23.85], [3.19, 11.08, 24.38], [-3.29, 6.64, 24.36], [-0.13, 8.66, 24.76], [-0.04, 15.91, 24.38], [0.03, 10.42, 25.01], [0.8, 8.32, 26.39], [4.87, 8.92, 25.56], [-2.85, 6.16, 52.32], [-1.39, 13.95, 52.87], [-0.09, 12.15, 51.56], [2.32, 13.18, 51.02], [-1.94, 2.94, 50.69], [-0.07, 16.07, 49.9], [1.88, 14.78, 49.25], [3.7, 10.38, 48.77], [-0.55, 11.84, 47.93], [1.38, 13.5, 47.27], [3.31, 11.83, 46.62], [-0.95, 16.27, 45.78], [0.89, 14.79, 45.29], [2.8, 10.2, 44.62], [-1.53, 11.84, 43.96], [0.31, 13.32, 43.47], [2.32, 11.84, 42.63], [-2.0, 4.66, 41.97], [-0.07, 14.78, 41.32], [1.92, 10.38, 40.48], [-2.49, 5.95, 39.99], [-0.57, 13.15, 39.32], [1.34, 11.84, 38.66], [-3.07, 4.48, 38.17], [-1.06, 14.78, 37.33], [0.87, 16.44, 36.67], [-3.45, 5.94, 36.02], [-1.46, 13.32, 35.18], [0.38, 11.84, 34.7], [2.29, 13.15, 34.02], [-2.04, 3.01, 33.36], [-0.2, 16.27, 32.87], [1.82, 14.78, 31.97], [3.75, 10.54, 31.41], [-0.98, 11.55, 30.66], [1.2, 13.06, 30.09], [3.23, 11.84, 29.46], [5.04, 7.25, 28.45], [0.86, 15.05, 28.91], [2.79, 10.3, 27.74], [3.4, 9.1, 52.32], [-1.39, 8.06, 52.87], [-0.09, 6.26, 51.56], [2.32, 7.29, 51.02], [-1.94, 14.72, 50.69], [-0.07, 10.18, 49.9], [1.88, 8.89, 49.25], [-2.54, 13.33, 48.77], [-0.55, 5.95, 47.93], [1.38, 7.61, 47.27], [3.31, 5.94, 46.62], [-0.95, 10.38, 45.78], [0.89, 8.9, 45.29], [2.8, 4.31, 44.62], [-1.53, 5.95, 43.96], [0.31, 7.43, 43.47], [2.32, 5.95, 42.63], [4.25, 7.61, 41.97], [-0.07, 8.89, 41.32], [1.92, 4.49, 40.48], [3.76, 8.9, 39.99], [-0.57, 7.26, 39.32], [1.34, 5.95, 38.66], [3.18, 7.43, 38.17], [-1.06, 8.89, 37.33], [0.87, 10.55, 36.67], [2.8, 8.89, 36.02], [-1.46, 7.43, 35.18], [0.38, 5.95, 34.7], [2.29, 7.26, 34.02], [4.21, 5.95, 33.36], [-0.2, 10.37, 32.87], [1.79, 8.85, 31.96], [-2.57, 13.54, 31.37], [-0.71, 5.8, 30.66], [1.27, 7.38, 29.84], [3.2, 5.98, 29.37], [-1.24, 10.28, 28.43], [0.84, 9.11, 28.23], [2.63, 4.35, 27.69], [-2.85, 12.05, 52.32], [-1.39, 2.17, 52.87], [-0.09, 0.36, 51.56], [-3.92, 10.24, 51.02], [-1.94, 8.83, 50.69], [-0.07, 4.29, 49.9], [1.88, 3.0, 49.25], [-2.54, 7.44, 48.77], [5.69, 8.89, 47.93], [-4.87, 10.55, 47.27], [-2.94, 8.89, 46.62], [-0.95, 4.49, 45.78], [0.89, 3.01, 45.29], [-3.44, 7.26, 44.62], [4.72, 8.9, 43.96], [0.31, 1.54, 43.47], [-3.93, 8.89, 42.63], [-2.0, 10.55, 41.97], [-0.07, 3.0, 41.32], [-4.33, 7.43, 40.48], [-2.49, 11.84, 39.99], [-0.57, 1.37, 39.32], [-4.91, 8.9, 38.66], [-3.07, 10.37, 38.17], [-1.06, 3.0, 37.33], [0.87, 4.66, 36.67], [-3.45, 11.83, 36.02], [4.79, 10.38, 35.18], [-5.87, 8.9, 34.7], [-3.95, 10.2, 34.02], [-2.04, 8.9, 33.36], [-0.2, 4.48, 32.87], [1.78, 2.95, 31.95], [-2.5, 7.63, 31.39], [5.43, 8.65, 30.62], [-4.96, 10.16, 29.94], [-2.94, 8.87, 29.34], [-1.23, 4.36, 28.52], [0.84, 3.29, 28.74], [-3.51, 7.09, 27.88]], "largest_force_eV_per_A": 0.053}, "run_times": ["structure search with the learned potential PET-MAD and D3 (228 atoms): 559 s on 16 vCPUs (AMD EPYC).", "r²SCAN+rVV10 potentials and edges of a bulk crystal in our DFT code, 2 runs (8 to 9 atoms): 5 to 7 s each on 16 vCPUs (AMD EPYC, Intel Xeon).", "HSE06 band edges of a bulk crystal in our DFT code, 2 runs (8 to 9 atoms): 7 to 15 s each on 16 vCPUs (AMD EPYC).", "r²SCAN+rVV10 relaxation of a slab in our DFT code, 5 runs (108 to 228 atoms): 122 to 1,478 s each on 16 vCPUs (AMD EPYC, Intel Xeon).", "r²SCAN+rVV10 single point of a slab in our DFT code, 5 runs (108 to 228 atoms): 59 to 396 s each on 16 vCPUs (Intel Xeon)."]}